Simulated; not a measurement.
{"formula": "FrCm2F8", "space_group": "C2/m", "property": "magnetic ground state among collinear orders", "method": {"name": "r²SCAN", "program": "dft", "known_error": "On compounds of Ce, Yb and the actinides in our tests, it told rightly whether a magnet has a net moment or is an antiferromagnet in 29 of 41, and gave moments to 30 of 43 that have no magnetic order."}, "notes": ["The moments are spins alone, and a site's is that within a sphere whose radius is about 0.4 of its atom's shortest bond.", "The values with spin–orbit coupling rest on a further run, with no atom moved and the spins started along c. All the others leave it out.", "The polarisation is averaged over about 0.1 eV.", "Nearly all the compounds of Cm and Fr from which the hull is built are copies of like elements' compounds, so a missing competing phase is likelier than usual.", "Without a U, r²SCAN can turn an insulating oxide or halide with moments into a metal.", "r²SCAN can choose the wrong magnetic order in a metal."], "caution": "Some of these results are doubtful; see the notes after them.", "structure": {"cell": {"a": 7.146, "b": 11.33, "c": 4.496, "beta": 95.56}, "sites": [["Fr", "2a", 0, 0, 0], ["Cm", "4h", 0, 0.3274, 0.5], ["F", "4g", 0, 0.2829, 0], ["F", "4i", 0.4105, 0, 0.2537], ["F", "8j", 0.1882, 0.1527, 0.5531]], "relaxed_in": "r²SCAN", "starting_structure": "a guess, made by putting other elements into another crystal's structure, with its cell estimated from like compounds, by learned potentials and a fit to DFT's volumes"}, "values": {"magnetic_order": "ferromagnetic", "kind_of_order_is_decided_in_this_method": false, "net_moment_μB_per_formula_unit": 13.0, "magnetisation_T": 0.84, "site_moments_μB": {"Cm": 6.04}, "spin_polarisation_at_fermi_level_percent": 100, "whole_band_gap_of_the_insulating_spin_eV": 5.2, "with_spin_orbit": {"sizes_of_spin_moments_μB": {"Cm": 5.82}, "net_spin_moment_μB_per_formula_unit": 12.63}, "without_it_on_the_same_k_points": {"sizes_of_spin_moments_μB": {"Cm": 6.04}, "net_spin_moment_μB_per_formula_unit": 13.0}, "list_of_orders": [{"order": "parallel spins", "energy_meV_per_magnetic_atom": 0}, {"order": "spins opposed in none of the Cm–Cm pairs at 3.91 Å, none at 3.98 Å and all at 4.50 Å", "energy_meV_per_magnetic_atom": 2.6}, {"order": "spins opposed in all of the Cm–Cm pairs at 3.91 Å, none at 3.98 Å and none at 4.50 Å", "energy_meV_per_magnetic_atom": 3.1}, {"order": "spins opposed in all of the Cm–Cm pairs at 3.91 Å, none at 3.98 Å and all at 4.50 Å", "energy_meV_per_magnetic_atom": 4.3}]}, "ground_state": {"method": "r²SCAN", "program": "dft", "energy_above_hull_meV_per_atom": 0}, "notes_on_the_results": {"notes": ["By their coarse meshes of k-points, the list's energies can be several meV off.", "The magnetic order is undecided, since the lowest states are too close to rank with confidence. One of them has opposed spins and no net moment, and the values are for another. The pairs that F bridges at over 140° are Cm–F–Cm at 4.50 Å (155°).", "This is the lowest state found from 13 collinear starts. The list's distances and energies, per Cm, are from rougher runs with fewer k-points, on the structure relaxed from parallel spins. With the full k-points, and relaxed only where that promised a gain, the best other state lies 2.6 meV per Cm higher. The list leaves out further states, from +8.4 up.", "The ground state's Fermi level lies about 0.2 eV below a gap of about 3.7 eV, with 1 hole between them for every 11 atoms. It is a half-metal, with its gap in the minority spin."]}}